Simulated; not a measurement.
{"property": "wetting of a surface by a metal: the energies of its first pseudomorphic layers", "metal": "Mo", "substrate": "monolayer MoS₂", "series": ["Whole layers on monolayer MoS₂, by the metal", "Whole layers of Mo, by the substrate"], "slab": "It's one free-standing layer. Its cell has 3 atoms.", "method": "Plane-wave PAW DFT, with a dipole correction, a 15×15 k-mesh and 0.15 eV of Gaussian smearing, from which the energies are extrapolated to none. r²SCAN+rVV10 (cutoff 450 eV) chose the structures. PBEsol (420 eV) and rev-vdW-DF2 (420 eV) relaxed those again wherever they give a value, with no wider search. Each of these has its own lattice constant. In the DFT code each final energy had a search for lower electronic states with collinear spins, which doesn't try every magnetic order. There is no spin–orbit, zero-point or thermal term, and no vibrations were calculated. The free atom is in each method's lowest state, which needn't be the real atom's.", "search": "Each layer has one atom in the face's smallest cell. It was relaxed from several symmetric places on each of the lowest stacks so far. Each method then relaxed the best again from a shifted start with no symmetry, while the other places may be saddles. Structures in which the metal tears the sheet weren't searched for, and can lie lower. The face's smallest cell allows nothing with a longer period, such as a slightly denser or looser layer, a dislocation, a ripple, or an alloy or antiferromagnetic order within a layer, any of which could lie lower. The clean face is unreconstructed too, which favours wetting where the real one reconstructs.", "definitions": "A layer's energy is the best stack's with it less the best without it, for each atom, over the unstrained bulk metal. If the first is negative, a whole layer is lower than large islands on this bare surface, so the metal wets it in equilibrium. If it's positive, this pseudomorphic layer alone doesn't wet.", "known_errors": "This method missed our own mark against measurements. In r²SCAN+rVV10 the first layer's sign gave the observed growth in 29 of 35 pairs, and wrongly said 'wets' in 1 and 'does not wet' in 5, while guessing that metals alone are wetted gets 29. Most of the latter misses are cobalt's. Real growth needn't be in equilibrium, and no nitride or carbide was among those pairs. On twelve of their own faces, metals' layers, which should be zero, were within 0.04 eV of it (about 1% of their cohesive energies). The smallest cell can hold a layer that isn't stable. ", "layers'_energies_over_the_bulk_metal_eV": {"layer 1": {"r²SCAN+rVV10": 2.57, "PBEsol": 2.36, "rev-vdW-DF2": 2.47}, "layer 2": {"r²SCAN+rVV10": 0.02, "PBEsol": 0.14, "rev-vdW-DF2": -0.06}, "layer 3": {"r²SCAN+rVV10": 0.64, "PBEsol": 0.42, "rev-vdW-DF2": 0.57}}, "agreement_on_the_sign": {"layer 1": "all 3 methods agree", "layer 2": "the methods disagree", "layer 3": "all 3 methods agree"}, "first_layer's_change_of_the_surface_energy_J_per_m2": {"r²SCAN+rVV10": 4.73, "PBEsol": 4.42, "rev-vdW-DF2": 4.55}, "first_layer's_binding_against_free_atoms_eV": {"r²SCAN+rVV10": 3.41, "PBEsol": 4.76, "rev-vdW-DF2": 4.29}, "free_atom's_unpaired_electrons": {"r²SCAN+rVV10": 6.0, "PBEsol": 6.0, "rev-vdW-DF2": 6.0}, "bulk_metal_cohesive_energy_eV": {"r²SCAN+rVV10": 5.99, "PBEsol": 7.12, "rev-vdW-DF2": 6.76}, "in_r²SCAN+rVV10": {"surface_cell_ang": [[3.172, 0.0], [1.586, 2.747]], "bulk_metal": "bcc, with a = 3.143 Å", "principal_strains_of_the_layers_percent": {"against its own bcc (110)": [23.6, 0.9], "against fcc (111) at the same volume per atom": [13.3, 13.3]}, "clean_slab": {"highest_filled_and_lowest_empty_level_on_the_mesh_from_the_vacuum_eV": [-6.16, -4.39]}, "with 1 layer": {"neighbours_beneath_from_the_first_layer_up": ["3 S at 2.31 Å, and straight above Mo at a depth of 3.04 Å"], "top_layer's_other_places_over_this_one_eV": {"3 S at 2.40 Å": 0.78, "1 S at 2.27 Å, and straight above S at a depth of 2.27 Å": 0.84}, "bader_charges_from_the_first_layer_up_e": [0.55], "Hirshfeld_moments_from_the_first_layer_up_muB": [0.0], "top_layer's_d_band_centre_within_-10_to_8_eV_of_the_Fermi_level_eV": -0.4, "work_function_eV": 4.41, "atoms_ang": ["S 1.586 0.916 1.995", "Mo 0.000 0.000 3.543", "S 1.586 0.916 5.177", "Mo 4.759 2.747 6.582"]}, "with 2 layers": {"neighbours_beneath_from_the_first_layer_up": ["1 S at 2.55 Å, and straight above S at a depth of 2.55 Å", "2 Mo at 2.43 Å and 1 Mo at 2.44 Å"], "bader_charges_from_the_first_layer_up_e": [0.22, -0.03], "Hirshfeld_moments_from_the_first_layer_up_muB": [0.0, 0.0], "top_layer's_d_band_centre_within_-10_to_8_eV_of_the_Fermi_level_eV": 0.03, "work_function_eV": 3.76, "atoms_ang": ["S 2.378 1.373 1.722", "Mo 0.792 0.457 3.276", "S 2.378 1.373 4.853", "Mo 2.381 1.375 7.403", "Mo 3.968 2.291 9.008"]}, "with 3 layers": {"neighbours_beneath_from_the_first_layer_up": ["1 S at 2.38 Å and 2 S at 2.39 Å, and straight above Mo at a depth of 3.15 Å", "1 Mo at 2.76 Å and 2 Mo at 2.89 Å, and straight above S at a depth of 3.71 Å", "2 Mo at 2.44 Å"], "bader_charges_from_the_first_layer_up_e": [0.44, 0.16, -0.08], "Hirshfeld_moments_from_the_first_layer_up_muB": [0.0, 0.0, 0.0], "top_layer's_d_band_centre_within_-10_to_8_eV_of_the_Fermi_level_eV": 0.09, "work_function_eV": 4.2, "atoms_ang": ["S 1.625 0.938 1.944", "Mo 0.040 0.023 3.489", "S 1.617 0.934 5.110", "Mo 4.796 2.769 6.644", "Mo 6.269 3.620 8.820", "Mo 8.652 4.996 10.667"]}}, "run_times": ["r²SCAN+rVV10 scan of a sheet's lattice constant in the DFT code (3 atoms): 13 s on 8 vCPUs (AMD EPYC).", "r²SCAN+rVV10 relaxation of a clean slab (3 atoms): 16 s on 16 vCPUs (AMD EPYC).", "r²SCAN+rVV10 relaxation of whole layers, with the search for lower states, in the DFT code, 31 runs (4 to 6 atoms): 35 to 403 s each on 8 vCPUs (AMD EPYC, Intel Xeon).", "r²SCAN+rVV10 relaxation of whole layers from a shifted start, with no symmetry, in the DFT code, 3 runs (4 to 6 atoms): 16 to 32 s each on 8 vCPUs (AMD EPYC).", "PBEsol scan of a sheet's lattice constant in the DFT code (3 atoms): 12 s on 8 vCPUs (AMD EPYC).", "PBEsol relaxation of a clean slab (3 atoms): 4 s on 16 vCPUs (AMD EPYC).", "PBEsol relaxation of whole layers, with the search for lower states, in the DFT code, 3 runs (4 to 6 atoms): 24 to 69 s each on 8 vCPUs (AMD EPYC).", "PBEsol relaxation of whole layers from a shifted start, with no symmetry, in the DFT code, 3 runs (4 to 6 atoms): 12 to 24 s each on 8 vCPUs (AMD EPYC).", "rev-vdW-DF2 scan of a sheet's lattice constant in the DFT code (3 atoms): 16 s on 8 vCPUs (AMD EPYC).", "rev-vdW-DF2 relaxation of a clean slab (3 atoms): 4 s on 16 vCPUs (AMD EPYC).", "rev-vdW-DF2 relaxation of whole layers, with the search for lower states, in the DFT code, 3 runs (4 to 6 atoms): 27 to 55 s each on 8 vCPUs (AMD EPYC).", "rev-vdW-DF2 relaxation of whole layers from a shifted start, with no symmetry, in the DFT code, 3 runs (4 to 6 atoms): 11 to 137 s each on 8 vCPUs (AMD EPYC, Intel Xeon).", "r²SCAN+rVV10 single point of a clean slab, with the search for lower states, in the DFT code (3 atoms): 15 s on 16 vCPUs (AMD EPYC).", "r²SCAN+rVV10 states of a free atom in the DFT code (1 atoms): 25 s on 8 vCPUs (AMD EPYC).", "r²SCAN+rVV10 relaxation of a bulk metal in the DFT code (1 atoms): 9 s on 8 vCPUs (AMD EPYC).", "PBEsol single point of a clean slab, with the search for lower states, in the DFT code (3 atoms): 12 s on 16 vCPUs (AMD EPYC).", "PBEsol states of a free atom in the DFT code (1 atoms): 10 s on 8 vCPUs (AMD EPYC).", "PBEsol relaxation of a bulk metal in the DFT code (1 atoms): 7 s on 8 vCPUs (AMD EPYC).", "rev-vdW-DF2 single point of a clean slab, with the search for lower states, in the DFT code (3 atoms): 10 s on 16 vCPUs (AMD EPYC).", "rev-vdW-DF2 states of a free atom in the DFT code (1 atoms): 18 s on 8 vCPUs (AMD EPYC).", "rev-vdW-DF2 relaxation of a bulk metal in the DFT code (1 atoms): 7 s on 8 vCPUs (AMD EPYC)."]}